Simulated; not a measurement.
{"series": "Wet etching by H₃O⁺ (hydrolysis), with 3 further water molecules: MF₃–NH₂", "what_changes": "the element M", "about": "These values are gathered from the members' own records, and the series may have further members that aren't given here. A pair of members is compared in the methods that have both. The methods disagree on it if two put it in opposite orders, each by more than any stated margin, and it's otherwise too close to tell if one is within that margin. Signs are counted likewise. A percentage is null where the mean size is within the margin. Agreement between methods doesn't show that they're right.", "quantities": [{"quantity": "the free-energy barrier at 25 °C, in kJ/mol, as the largest rise from the separate reactants, their complex or an intermediate", "methods_and_checks": ["Each cluster is a free molecule, whose name gives the bond that breaks after a dash, or as atoms 1 and 2 of its SMILES, and one step's rate isn't a film's etch rate. The functionals' values are def2-TZVPD single points by PySCF 2.15.1, in SMD water unless another continuum is named, on B3LYP-D4's structures, which a learned potential proposed, and with B3LYP-D4's vibrations. Any CCSD(T) is Psi4 1.11's DLPNO, with MP2's correction to the basis limit and ωB97M-V's solvation. The separate reactants are the cluster alone, and the etchant with its waters, each at 1 mol/L but for water, which is pure. Every method's barrier is along the path whose top is the lowest found by ωB97M-V, though it may start from a minimum beside that path, and every method's highest free energy is on that same path, which needn't be the lowest by the other methods. These calculations missed their check against measurements. ωB97M-V's barriers are 13 kJ/mol (17%) off on average for molecules in water, and order 49 of 53 clearly different pairs rightly, but its differences are about as far off as the measured ones are large. Against films' etch rates it's 27 kJ/mol (30%) off for Si, Ge and their compounds, and 44 (54%) too low for metals' oxides. It orders only 24 of 35 clear pairs of films rightly, and wrongly makes nitride faster than silica in dilute HF, and Ge slower than Si in H₂O₂.", {"for": ["SiF₃–NH₂"], "about": "H₃O⁺ has to stay beside the bond, and one of its own few waters attacks, so its barrier is probably higher than in a bath. "}, "Water's own path also runs in such a bath, so a barrier above water's doesn't mean that this etchant slows the step.", {"for": ["TiF₃–NH₂", "ZrF₃–NH₂", "HfF₃–NH₂"], "about": "A metal starts with at most four neighbours here, fewer than it has in many solids, and so may react far more easily than its film. Its levels include its uptake of water, which is taken to be fast, so they aren't like for like with a nonmetal's. It can take up only the case's own few waters, which it shares with any second metal, so it may still have too few."}], "members": [{"member": "SiF₃–NH₂", "note": "Associative. Its record lists a doubt.", "ωB97M-V": 59.8, "PBE0-D3(BJ)": 55.8, "r²SCAN-D4": 57.5, "LC-ωPBE-D3(BJ)": 66.2}, {"member": "GeF₃–NH₂", "note": "Associative.", "ωB97M-V": 101.1, "PBE0-D3(BJ)": 98.9, "r²SCAN-D4": 100.6, "LC-ωPBE-D3(BJ)": 104.5, "CCSD(T)": 99.6, "ωB97M-V in C-PCM": 111.7}, {"member": "TiF₃–NH₂", "note": "Hydrolysis.", "ωB97M-V": 60.5, "PBE0-D3(BJ)": 70.9, "r²SCAN-D4": 64.3, "LC-ωPBE-D3(BJ)": 68.3, "CCSD(T)": 64.0, "ωB97M-V in C-PCM": 67.2}, {"member": "ZrF₃–NH₂", "note": "Hydrolysis.", "ωB97M-V": 42.5, "PBE0-D3(BJ)": 51.7, "r²SCAN-D4": 46.0, "LC-ωPBE-D3(BJ)": 48.2, "CCSD(T)": 46.4, "ωB97M-V in C-PCM": 37.9}, {"member": "HfF₃–NH₂", "note": "Hydrolysis.", "ωB97M-V": 43.3, "PBE0-D3(BJ)": 51.2, "r²SCAN-D4": 45.4, "LC-ωPBE-D3(BJ)": 48.3, "CCSD(T)": 47.9, "ωB97M-V in C-PCM": 37.6}]}, {"quantity": "the path's highest free energy above the separate reactants at 25 °C, in kJ/mol", "methods_and_checks": ["Each cluster is a free molecule, whose name gives the bond that breaks after a dash, or as atoms 1 and 2 of its SMILES, and one step's rate isn't a film's etch rate. The functionals' values are def2-TZVPD single points by PySCF 2.15.1, in SMD water unless another continuum is named, on B3LYP-D4's structures, which a learned potential proposed, and with B3LYP-D4's vibrations. Any CCSD(T) is Psi4 1.11's DLPNO, with MP2's correction to the basis limit and ωB97M-V's solvation. The separate reactants are the cluster alone, and the etchant with its waters, each at 1 mol/L but for water, which is pure. Every method's barrier is along the path whose top is the lowest found by ωB97M-V, though it may start from a minimum beside that path, and every method's highest free energy is on that same path, which needn't be the lowest by the other methods. These calculations missed their check against measurements. ωB97M-V's barriers are 13 kJ/mol (17%) off on average for molecules in water, and order 49 of 53 clearly different pairs rightly, but its differences are about as far off as the measured ones are large. Against films' etch rates it's 27 kJ/mol (30%) off for Si, Ge and their compounds, and 44 (54%) too low for metals' oxides. It orders only 24 of 35 clear pairs of films rightly, and wrongly makes nitride faster than silica in dilute HF, and Ge slower than Si in H₂O₂.", {"for": ["SiF₃–NH₂"], "about": "H₃O⁺ has to stay beside the bond, and one of its own few waters attacks, so its barrier is probably higher than in a bath. "}, "Water's own path also runs in such a bath, so a barrier above water's doesn't mean that this etchant slows the step.", {"for": ["TiF₃–NH₂", "ZrF₃–NH₂", "HfF₃–NH₂"], "about": "A metal starts with at most four neighbours here, fewer than it has in many solids, and so may react far more easily than its film. Its levels include its uptake of water, which is taken to be fast, so they aren't like for like with a nonmetal's. It can take up only the case's own few waters, which it shares with any second metal, so it may still have too few."}], "members": [{"member": "SiF₃–NH₂", "ωB97M-V": 54.3, "PBE0-D3(BJ)": 55.8, "r²SCAN-D4": 49.5, "LC-ωPBE-D3(BJ)": 57.3}, {"member": "GeF₃–NH₂", "ωB97M-V": 37.1, "PBE0-D3(BJ)": 39.4, "r²SCAN-D4": 32.4, "LC-ωPBE-D3(BJ)": 40.4, "CCSD(T)": 55.4, "ωB97M-V in C-PCM": 43.8}, {"member": "TiF₃–NH₂", "ωB97M-V": -31.3, "PBE0-D3(BJ)": -9.9, "r²SCAN-D4": -29.4, "LC-ωPBE-D3(BJ)": -20.2, "CCSD(T)": -29.7, "ωB97M-V in C-PCM": -35.6}, {"member": "ZrF₃–NH₂", "ωB97M-V": -115.5, "PBE0-D3(BJ)": -80.5, "r²SCAN-D4": -105.5, "LC-ωPBE-D3(BJ)": -101.4, "CCSD(T)": -113.5, "ωB97M-V in C-PCM": -145.5}, {"member": "HfF₃–NH₂", "ωB97M-V": -125.5, "PBE0-D3(BJ)": -91.1, "r²SCAN-D4": -116.0, "LC-ωPBE-D3(BJ)": -111.5, "CCSD(T)": -120.0, "ωB97M-V in C-PCM": -158.2}]}]}